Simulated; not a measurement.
{"property": "nucleation of a metal on a surface: a small cluster", "metal": "Re", "atoms": 2, "substrate": "monolayer 1T-SnS₂", "series": ["Re clusters on monolayer 1T-SnS₂, by the number of atoms", "Clusters of 2 atoms on monolayer 1T-SnS₂, by the metal", "Clusters of 2 Re atoms, by the substrate"], "slab": "It's one free-standing layer. Its cell has 48 atoms.", "method": "Plane-wave PAW DFT, with a dipole correction, a 2×2 k-mesh and 0.03 eV of Gaussian smearing, from which the energies are extrapolated to none. r²SCAN+rVV10 (cutoff 450 eV) chose the structures. PBEsol (420 eV) and rev-vdW-DF2 (420 eV) relaxed those again wherever they give a value, with no wider search. Each of these has its own lattice constant. HSE06+D3(BJ) (420 eV) gives single points on r²SCAN+rVV10's structures. In the DFT code each final energy had a search for lower electronic states with collinear spins, which doesn't try every magnetic order. There is no spin–orbit, zero-point or thermal term, and no vibrations were calculated. The free atom is in each method's lowest state, which needn't be the real atom's.", "search": "The learned potentials PET-MAD-S v1.6.0 and PET-OMat-S v1.0.0 (with D3) and a third one relaxed 486 random, grown and altered starts, some of them as deep as the lone adatom, and any that split or came within 4.3 Å of its periodic image was dropped. r²SCAN+rVV10 at 450 eV on a 1×1 k-mesh shifted off Γ began to relax 16 of their low structures, and went on with 6, of which 2 had the full settings. A potential also chose some of the relaxations' steps, but every structure here ends on DFT's own forces (at most 0.06 eV/Å, or 0.08 in the other relaxed methods). HSE06+D3(BJ)'s values for the lowest cluster of 2 are from another structure, which another search had chosen, and which is 0.06 eV lower in that method. The lone adatom was relaxed from a structure that another search had found.", "definitions": "On the learned potentials most of this metal's clusters break bonds of this surface, so flat and heaped ones aren't compared. The energies are of the lowest structure that was met by relaxing clusters onto the surface, and include any reaction, so the binding against free atoms is only a lower bound. A positive binding is a gain.", "known_errors": "This method missed our own marks against measurements. In r²SCAN+rVV10, dimers' binding on metals had a median error of 47% (0.09 eV; always guessing the measured median gives 34%), too strong in 6 of 14, with the right sign in 10 of 11 changes over 0.1 eV. Lone atoms' binding, nearly all on metals, had a median error of 26% (0.53 eV; always guessing the measured median gives 15%), too strong in 21 of 26, with the right sign in 48 of 62 changes over 0.1 eV. Whether the flat cluster of six is the lower gave the observed wetting in 50 of 59 pairs, and wrongly said 'wets' in 9 and 'does not wet' in 0, while guessing that metals alone are wetted gets 50. No nitride, silica or passivated face was among these. A search of twice the effort from another seed, on 5 random pairs of this sort, ended over 0.1 eV lower for 3 of 10 structures and as much higher for 1 (by at most 0.6 eV, or 4% of that one's binding against free atoms).", "doubts": ["Some of these results are doubtful; see the notes after them."], "energies_eV": {"binding per atom, against lone adatoms": {"r²SCAN+rVV10": 0.46, "PBEsol": 0.34, "rev-vdW-DF2": 0.2, "HSE06+D3(BJ)": 0.73}, "energy per atom over the bulk metal": {"r²SCAN+rVV10": 2.26, "PBEsol": 1.87, "rev-vdW-DF2": 1.8}, "binding per atom, against free atoms": {"r²SCAN+rVV10": 5.7, "PBEsol": 6.92, "rev-vdW-DF2": 6.28, "HSE06+D3(BJ)": 5.36}}, "agreement_on_the_sign": {"binding per atom, against lone adatoms": "all 4 methods agree"}, "structures_in_r²SCAN+rVV10": {"surface_cell_ang": [[14.62, 0.0], [7.31, 12.66]], "lowest": {"shape": "a line", "distances_between_neighbours_ang": [2.64], "each_atom's_nearest_in_the_slab_ang": ["S 2.25, S 2.34, S 2.41", "S 2.19, S 2.37"], "heights_over_the_clean_slab's_highest_atom_but_H_ang": [-0.46, -0.52], "slab_bonds_parted": {"S–Sn": 6}, "largest_move_of_a_slab_atom_but_H_ang": 1.51, "bader_charge_e": 1.26, "atoms'_Hirshfeld_moments_muB": [-0.3, 0.6], "moment_of_the_cell_muB": 0.0, "highest_filled_and_lowest_empty_level_on_the_mesh_from_the_vacuum_eV": [-5.66, -5.45], "binding_within_the_cluster_lifted_off_and_frozen_eV": 1.57, "binding_of_that_frozen_cluster_to_the_slab_eV": 9.84, "distance_to_its_periodic_image_ang": 12.0, "atoms_from_its_middle_ang": ["Re 1.32 0.12 0.03", "Re -1.32 -0.12 -0.03"], "nearest_slab_atoms_ang": ["S -0.07 -1.09 1.48", "S 1.54 2.22 0.78", "S -2.17 2.03 0.51", "S 3.24 -1.07 0.86", "Sn -2.03 -2.38 -1.15", "S -2.32 0.17 -2.47", "Sn 3.44 1.14 -1.28", "Sn 0.04 1.01 -2.20", "S -3.87 -0.83 0.63", "Sn 1.48 -1.86 -1.94", "Sn -4.13 1.17 -0.89"]}}, "states_in_HSE06+D3(BJ)": {"lowest": {"moment_of_the_cell_muB": 2.0, "highest_filled_and_lowest_empty_level_on_the_mesh_from_the_vacuum_eV": [-5.63, -4.95]}, "clean slab": {"band_edges_from_the_vacuum_on_a_3x3_mesh_through_Gamma_eV": [-7.41, -4.94]}}, "lone_adatom": {"binding_against_the_free_atom_eV": {"r²SCAN+rVV10": 5.25, "PBEsol": 6.58, "rev-vdW-DF2": 6.09, "HSE06+D3(BJ)": 4.63}, "in_r²SCAN+rVV10": {"each_atom's_nearest_in_the_slab_ang": ["S 2.21, S 2.21, S 2.22"], "heights_over_the_clean_slab's_highest_atom_but_H_ang": [-0.24], "largest_move_of_a_slab_atom_but_H_ang": 1.05, "bader_charge_e": 0.75, "atoms'_Hirshfeld_moments_muB": [0.0], "moment_of_the_cell_muB": 0.0, "work_function_eV": 5.48}}, "free_atom's_unpaired_electrons": {"r²SCAN+rVV10": 5.0, "PBEsol": 5.0, "rev-vdW-DF2": 5.0, "HSE06+D3(BJ)": 5.0}, "bulk_metal_cohesive_energy_eV": {"r²SCAN+rVV10": 7.96, "PBEsol": 8.79, "rev-vdW-DF2": 8.08}, "clean_slab_in_r²SCAN+rVV10": {"band_edges_from_the_vacuum_on_a_3x3_mesh_through_Gamma_eV": [-7.12, -5.16]}, "notes_on_the_results": {"doubts": ["On the learned potentials, bonds of the slab parted under 52% of the clusters of four that were let down on it. Such structures are many, so a lower one may well have been missed, for the lone adatom too."]}, "run_times": ["relaxations with a learned potential, and not DFT, 3 runs (49 to 50 atoms): 4 to 11 s each on one shared H100.", "search for a cluster's structures on the learned potential PET-MAD-S v1.6.0, 2 runs (49 to 50 atoms): 98 to 186 s each on 8 vCPUs (Intel Xeon).", "search for a cluster's structures on the learned potential PET-OMat-S v1.0.0, 2 runs (49 to 50 atoms): 99 to 230 s each on 8 vCPUs (Intel Xeon).", "r²SCAN+rVV10 points of a first look at a cluster, in the DFT code, 7 runs (49 to 50 atoms): 13 to 20 s each on one H100.", "r²SCAN+rVV10 points of a first look at a cluster (first steps chosen on PET-MAD-S v1.6.0, corrected to them), in the DFT code, 7 runs (49 to 50 atoms): 24 to 35 s each on one H100.", "r²SCAN+rVV10 points of a first look at a cluster (first steps chosen on PET-OMat-S v1.0.0, corrected to them), in the DFT code, 6 runs (49 to 50 atoms): 20 to 23 s each on one H100.", "r²SCAN+rVV10 points that relax a cluster (first steps chosen on PET-OMat-S v1.0.0, corrected to them), in the DFT code, 4 runs (49 to 50 atoms): 22 to 27 s each on one H100.", "r²SCAN+rVV10 points that relax a cluster (first steps chosen on PET-MAD-S v1.6.0, corrected to them), in the DFT code, 3 runs (50 atoms): 20 to 29 s each on one H100.", "r²SCAN+rVV10 points that relax a cluster, with the search for lower states (first steps chosen on PET-OMat-S v1.0.0, corrected to them), in the DFT code, 2 runs (49 to 50 atoms): 29 to 31 s each on one H100.", "search for a cluster's structures at the lone adatom's depth, on the learned potential PET-MAD-S v1.6.0, 2 runs (50 atoms): 57 to 59 s each on 16 vCPUs (AMD EPYC, Intel Xeon).", "search for a cluster's structures at the lone adatom's depth, on the learned potential PET-OMat-S v1.0.0, 2 runs (50 atoms): 40 to 48 s each on 16 vCPUs (AMD EPYC, Intel Xeon).", "r²SCAN+rVV10 points that relax a cluster, with the search for lower states (first steps chosen on PET-MAD-S v1.6.0, corrected to them), in the DFT code (50 atoms): 32 s on one H100.", "PBEsol points that relax a cluster, with the search for lower states (first steps chosen on PET-MAD-S v1.6.0, corrected to them), in the DFT code (50 atoms): 36 s on one H100.", "rev-vdW-DF2 points that relax a cluster, with the search for lower states (first steps chosen on PET-MAD-S v1.6.0, corrected to them), in the DFT code (50 atoms): 33 s on one H100.", "HSE06+D3(BJ) single point of a cluster on its slab, with the search for lower states, in the DFT code, 3 runs (49 to 50 atoms): 30 to 74 s each on one H100.", "r²SCAN+rVV10 single points of a cluster lifted off its slab, with the search for lower states, in the DFT code (2 atoms): 18 s on one H100.", "r²SCAN+rVV10 scan of a sheet's lattice constant in the DFT code (3 atoms): 14 s on 8 vCPUs (AMD EPYC).", "r²SCAN+rVV10 relaxation of a clean slab (48 atoms): 75 s on 16 vCPUs (AMD EPYC).", "test of whether clusters break a slab's bonds, on the learned potential PET-MAD-S v1.6.0 (52 atoms): 104 s on 4 vCPUs (AMD EPYC).", "test of whether clusters break a slab's bonds, on the learned potential PET-OMat-S v1.0.0 (52 atoms): 132 s on 4 vCPUs (AMD EPYC).", "r²SCAN+rVV10 points that relax a cluster, in the DFT code (49 atoms): 43 s on one H100.", "PBEsol scan of a sheet's lattice constant in the DFT code (3 atoms): 15 s on 8 vCPUs (AMD EPYC).", "PBEsol relaxation of a clean slab, 2 runs (48 atoms): 13 to 287 s each on 16 vCPUs (AMD EPYC, Intel Xeon).", "PBEsol points that relax a cluster, with the search for lower states (first steps chosen on PET-OMat-S v1.0.0, corrected to them), in the DFT code (49 atoms): 20 s on one H100.", "rev-vdW-DF2 scan of a sheet's lattice constant in the DFT code (3 atoms): 21 s on 8 vCPUs (AMD EPYC).", "rev-vdW-DF2 relaxation of a clean slab, 2 runs (48 atoms): 18 to 114 s each on 16 vCPUs (AMD EPYC, Intel Xeon 6975P-C).", "rev-vdW-DF2 points that relax a cluster, with the search for lower states (first steps chosen on PET-OMat-S v1.0.0, corrected to them), in the DFT code (49 atoms): 25 s on one H100.", "r²SCAN+rVV10 points that relax a cluster, with the search for lower states, in the DFT code (49 atoms): 20 s on one H100.", "PBEsol points that relax a cluster, with the search for lower states, in the DFT code (49 atoms): 25 s on one H100.", "rev-vdW-DF2 points that relax a cluster, with the search for lower states, in the DFT code (49 atoms): 21 s on one H100.", "r²SCAN+rVV10 single point of a clean slab, with the search for lower states, in the DFT code (48 atoms): 62 s on 16 vCPUs (AMD EPYC).", "r²SCAN+rVV10 states of a free atom in the DFT code (1 atoms): 34 s on 8 vCPUs (AMD EPYC).", "r²SCAN+rVV10 relaxation of a bulk metal in the DFT code (2 atoms): 15 s on 8 vCPUs (AMD EPYC).", "r²SCAN+rVV10 single point of a clean slab, for its band edges, in the DFT code (48 atoms): 9 s on one H200.", "PBEsol single point of a clean slab, with the search for lower states, in the DFT code (48 atoms): 36 s on 16 vCPUs (AMD EPYC).", "PBEsol states of a free atom in the DFT code (1 atoms): 11 s on 8 vCPUs (AMD EPYC).", "PBEsol relaxation of a bulk metal in the DFT code (2 atoms): 9 s on 8 vCPUs (AMD EPYC).", "rev-vdW-DF2 single point of a clean slab, with the search for lower states, in the DFT code (48 atoms): 49 s on 16 vCPUs (AMD EPYC).", "rev-vdW-DF2 states of a free atom in the DFT code (1 atoms): 17 s on 8 vCPUs (AMD EPYC).", "rev-vdW-DF2 relaxation of a bulk metal in the DFT code (2 atoms): 11 s on 8 vCPUs (AMD EPYC).", "HSE06+D3(BJ) single point of a clean slab, with the search for lower states, in the DFT code (48 atoms): 22 s on one H200.", "HSE06+D3(BJ) states of a free atom in the DFT code (1 atoms): 40 s on 8 vCPUs (AMD EPYC 9755).", "HSE06+D3(BJ) single point of a clean slab, for its band edges, in the DFT code (48 atoms): 7 s on one H200."]}